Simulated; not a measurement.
{"series": "Diffusion of Sb in place of Si, with one Si vacancy, along grain boundaries of TiSi2 (C54)", "what_changes": "the boundary", "about": "These values are gathered from the members' own records, and the series may have further members that aren't given here. A pair of members is compared in the methods that have both. The methods disagree on it if two put it in opposite orders, each by more than any stated margin, and it's otherwise too close to tell if one is within that margin. Signs are counted likewise. A percentage is null where the mean size is within the margin. Agreement between methods doesn't show that they're right.", "quantities": [{"quantity": "migration barrier in the easiest direction, in eV"}, {"quantity": "segregation energy of the lowest state, in eV (negative where it's bound)", "methods_and_checks": ["r²SCAN forms and saddles in the DFT code, from a learned potential's search, with the other methods as single points on those structures, scaled to their own lattices. They're at 0 K, with one defect in a small periodic cell. Each migration barrier counts from the lowest state in its own cell, so a boundary that binds the mover can have a higher one than the crystal and still carry more. A migration barrier leaves out the cost of forming the defect. Antisites weren't sought beside a guest, while one of the host's own defects stands for any small group that was found with that atom less or more. Too few measurements could be compared to pass or fail our migration barriers in conducting compounds. The mean error of r²SCAN was 1.56 eV for 3 loosely measured activation energies of guests in films of TiN (205% of their size, with all of ours too high). Such measurements disagree widely, and a film may have open gaps between its grains. "], "members": [{"member": "(011) twin boundary", "r²SCAN": -0.96, "PBEsol": -1.06, "RPBE": -0.97}, {"member": "(101) twin boundary", "r²SCAN": -1.17, "PBEsol": -1.11, "RPBE": -1.02}, {"member": "(131) twin boundary", "r²SCAN": -1.35, "PBEsol": -1.3, "RPBE": -1.22}, {"member": "(113) twin boundary", "r²SCAN": -2.54, "PBEsol": -2.46, "RPBE": -2.33}], "agreement": {"margin": 0.05, "all methods": {"on_each_member's_sign": {"agree": 4, "disagree": 0}, "on_each_pair's_order": {"agree": 5, "disagree": 0, "too_close_to_tell": 1}}, "PBEsol against r²SCAN": {"on_each_member's_sign": {"agree": 4, "disagree": 0}, "on_each_pair's_order": {"agree": 5, "disagree": 0, "too_close_to_tell": 1}, "mean_difference": 0.0225, "mean_absolute_difference_as_percent_of_the_mean_size": 4.8, "mean_absolute_difference_in_changes_between_members_as_percent_of_their_mean_size": 11.2}, "RPBE against r²SCAN": {"on_each_member's_sign": {"agree": 4, "disagree": 0}, "on_each_pair's_order": {"agree": 5, "disagree": 0, "too_close_to_tell": 1}, "mean_difference": 0.12, "mean_absolute_difference_as_percent_of_the_mean_size": 8.3, "mean_absolute_difference_in_changes_between_members_as_percent_of_their_mean_size": 13.8}}}, {"quantity": "migration barrier in the easiest direction less the perfect crystal's, in eV"}, {"quantity": "activation energy of that mover's dilute flux in the easiest direction less the perfect crystal's, in eV (with the segregation energy counted)"}]}